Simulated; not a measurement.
{"material": "I4/mmm Ba₂ZnN₂(101) on C2/m Gd₃BiO₃(001)", "family": "junctions of semiconductors and insulators", "design": {"substrate": "Gd3BiO3", "film": "Ba2ZnN2", "fit": 1}, "method": "One abrupt interface between two stoichiometric slabs in vacuum, at 0 K, with the film strained to the substrate. Indices are on the axes of each space group's standard setting. Each crystal was relaxed beforehand in r²SCAN+rVV10 in VASP. The learned potential PET-MAD ranked its faces and endings, and with D3 chose the arrangement, and but for magnetic metals and some other magnets set the film's thinning and inner displacements and each slab's far face, which DFT holds as they are. r²SCAN+rVV10 in our DFT code (PAW, 480 eV, dipole correction) relaxed up to 6 Å on each side of the interface, and the same atoms of each slab alone, for up to three pairs of endings. The values are those of the pair with the highest work of separation less the cost of its two cuts, which is the potential's less what the bare slabs gain in DFT. Band edges are those of the unstrained bulk crystals in HSE06, plus any spin–orbit shift from r²SCAN in VASP, lined up by the atoms' potentials in each slab's middle, and followed to the interface along any field there.", "check_against_measurements": {"summary": "The valence offsets were compared with published measurements on 103 pairs, whatever face was measured, and the conduction offsets on 40, many of them derived from measured gaps. They were 0.91 and 0.93 eV off (root mean square). Half of the valence offsets were within 0.38 eV, but 19 missed by over 1 eV, and the worst by 3.9 eV. Sorted afterwards, those with a face that is said to be made neutral by a partly filled plane, or with a warning of a field, did no better than predicting no change, and those with a gap of over 6 eV were about 1.2 eV off. The work and the dipole are unchecked. About a fifth of the library was added after this comparison: most of its magnets, ordered alloys and semimetals, every crystal of over 24 atoms, and those with Pr, Nd or a noble gas.", "properties": {"valence offset": {"bar": "missed, with a mean error in a change of 0.92 eV, against a bar of 0.35 and 1.76 for predicting no change", "least_change_taken_as_resolved": "0.95 eV"}, "conduction offset": {"bar": "missed, with a mean error in a change of 0.70 eV, against a bar of 0.35 and 1.42 for predicting no change", "least_change_taken_as_resolved": "0.95 eV"}}}, "known_limit": "Where our DFT code holds a lanthanide's 4f shell in the core, it uses pslibrary's PAW files with an added f projector. That projector was set by agreement with VASP, so a repeat in VASP isn't wholly independent. Our DFT code often warns that a k-mesh, which is shifted off Γ, lacks the crystal's symmetry. For 107 bulk crystals with that warning, the HSE06 gaps were within 0.1 eV of VASP's. Its effect on the slabs is untested.", "warnings": ["Spin–orbit coupling may close or invert Gd₃BiO₃'s gap, which these edges don't allow for, so they may be out by a few tenths of an eV.", "The 4f electrons of Gd are held in the core, as for a trivalent atom, by pslibrary's PAW files with an added f projector that was set by agreement with VASP.", "Nothing tests how far the two crystals would react in time, or whether this interface could be grown. Other faces, endings or oxygen contents can give very different values."], "caution": "Some of these results are doubtful; see the notes after them.", "substrate": {"formula": "Gd3BiO3", "space_group": "C2/m", "lattice_lengths_A": [13.196, 3.935, 11.794], "face": "(001)", "cells_in_the_ending": 1, "outer_planes_before_relaxing": "Gd, O at 0.3 Å, Bi at 1.2 Å, GdO at 2.5 Å", "on_the_relaxed_bare_face": "each element's outermost atom lies at a depth of 0.0 Å for O, 0.1 Å for Gd and 0.9 Å for Bi", "hse06_gap_eV": 0.62, "r2scan_rvv10_gap_without_spin_orbit_coupling_eV": 0.48, "spin_orbit_coupling_included": true, "bare_ionisation_energy_eV": 2.05, "bare_electron_affinity_eV": 1.43}, "film": {"formula": "Ba2ZnN2", "space_group": "I4/mmm", "lattice_lengths_A": [4.146, 4.146, 12.914], "face": "(101)", "cells_in_the_ending": 1, "outer_planes_before_relaxing": "Ba, N at 0.8 Å, Zn at 1.4 Å, N at 1.9 Å", "on_the_relaxed_bare_face": "each element's outermost atom lies at a depth of 0.0 Å for Ba, 0.9 Å for N and 1.4 Å for Zn", "note": "The lattice lengths are the unstrained crystal's, and the bare levels the strained film's.", "hse06_gap_eV": 1.18, "r2scan_rvv10_gap_without_spin_orbit_coupling_eV": 0.67, "spin_orbit_coupling_included": true, "bare_ionisation_energy_eV": 1.92, "bare_electron_affinity_eV": 0.74}, "fit": "3 cells of Ba₂ZnN₂(101) on 3 of Gd₃BiO₃(001), with [11-1] along [110], in 77.9 Å² and 216 atoms; the film is strained by −2.9% and −4.9% in the plane and +3.9% along its normal", "values": {"valence_offset_eV": -1.77, "conduction_offset_eV": -1.2, "work_of_separation_J_per_m2": 1.67, "shortest_distance_across_A": 2.22, "interface_dipole_eV": -1.9, "alignment": "a broken gap (type III), with the lower conduction edge in Ba₂ZnN₂ and the higher valence edge in Gd₃BiO₃"}, "standard_errors": {"valence_offset_eV": 0.2, "conduction_offset_eV": 0.2, "interface_dipole_eV": 0.2}, "definitions": {"valence_offset_eV": "The film's valence edge less the substrate's.", "conduction_offset_eV": "The film's conduction edge less the substrate's.", "work_of_separation_J_per_m2": "The energy to part the interface into two relaxed slabs, with the film still strained.", "shortest_distance_across_A": "The shortest distance between an atom of the substrate and one of the film.", "interface_dipole_eV": "How far joining raises the film's levels against the substrate's, from where a common vacuum level puts them.", "standard_errors": "Rough allowances for tied endings, a field in a slab, charge in r²SCAN's bands or a semimetal's gap on the k-mesh. They aren't statistical, and leave out the method's own error."}, "search": ["the learned potential PET-MAD, with D3's dispersion, relaxed 32 placings, and has a work of separation of 1.74 J/m² for this one", "Gd₃BiO₃ ends, before relaxing and in one cell of its face, in Gd, O at 0.3 Å, Bi at 1.2 Å, GdO at 2.5 Å", "Ba₂ZnN₂ ends, before relaxing and in one cell of its face, in Ba, N at 0.8 Å, Zn at 1.4 Å, N at 1.9 Å", "the potential has no spin, and was given Y in place of Gd"], "other_endings": [], "bonding": "shortest distance across 2.22 Å (N–Gd, the film's atom first); contacts within 1.17 times their covalent radii and 0.7 Å of both atoms' shortest: N–Gd 3.9 per nm² at 2.22–2.31 Å, Ba–O 3.9 per nm² at 2.52–2.73 Å", "structure": {"cell_A": [[-1.967, 6.598, 0.0], [-11.804, 0.0, 0.0], [0.0, 0.0, 67.2]], "symbols": "Gd O Bi Gd O Gd O O Gd O Gd Bi O Gd Gd O Bi Gd O Gd O O Gd O Gd Bi O Gd Gd O Bi Gd O Gd O O Gd O Gd Bi O Gd Gd O Bi Gd O Gd O O Gd O Gd Bi O Gd Gd O Bi Gd O Gd O O Gd O Gd Bi O Gd Gd O Bi Gd O Gd O O Gd O Gd Bi O Gd Gd O Bi Gd O Gd O O Gd O Gd Bi O Gd Gd O Bi Gd O Gd O O Gd O Gd Bi O Gd Gd O Bi Gd O Gd O O Gd O Gd Bi O Gd Ba N Zn N Ba Ba N Zn N Ba Ba N Zn N Ba Ba N Zn N Ba Ba N Zn N Ba Ba N Zn N Ba Ba N Zn N Ba Ba N Zn N Ba Ba N Zn N Ba Ba N Zn N Ba Ba N Zn N Ba Ba N Zn N Ba Ba N Zn N Ba Ba N Zn N Ba Ba N Zn N Ba Ba N Zn N Ba Ba N Zn N Ba Ba N Zn N Ba", "substrate_atoms": 126, "positions_from_the_learned_potential_A": [[-3.93, 1.03, 6.56], [-5.9, 1.95, 6.54], [-3.93, 5.16, 7.3], [-5.9, 2.95, 8.51], [-3.93, 1.73, 8.72], [-5.91, 6.31, 9.78], [-5.9, 4.03, 10.55], [-3.94, 6.43, 10.88], [-3.93, 4.16, 11.71], [-3.93, 2.18, 12.72], [-5.9, 1.04, 12.82], [-5.9, 5.29, 14.01], [-5.9, 1.72, 14.94], [-3.93, 2.79, 15.26], [-5.9, 0.07, 16.5], [-3.93, 1.14, 16.83], [-5.9, 4.17, 17.75], [-3.93, 1.82, 18.94], [-5.9, 0.68, 19.04], [-3.93, 5.3, 20.05], [-3.93, 3.0, 20.93], [-5.9, 5.5, 21.19], [-5.9, 3.21, 22.07], [-5.9, 1.22, 23.08], [-3.93, 0.09, 23.18], [-3.93, 4.34, 24.37], [-3.93, 0.76, 25.29], [-5.9, 1.84, 25.62], [-5.9, 5.71, 26.86], [-5.9, 0.19, 27.18], [-3.93, 3.21, 28.1], [-5.9, 0.86, 29.3], [-5.9, 6.33, 29.4], [-5.9, 4.35, 30.41], [-5.89, 2.06, 31.23], [-3.94, 4.42, 31.56], [-3.92, 2.16, 32.4], [-3.91, 0.13, 33.33], [-3.87, 5.64, 33.51], [-5.86, 3.28, 34.69], [-3.79, 6.35, 35.56], [-3.89, 0.48, 35.89], [-11.8, 1.03, 6.56], [-1.97, 1.95, 6.54], [-11.8, 5.16, 7.3], [-1.97, 2.95, 8.51], [-11.8, 1.73, 8.72], [-1.97, 6.31, 9.78], [-1.97, 4.03, 10.55], [-11.8, 6.43, 10.88], [-11.8, 4.16, 11.71], [-11.8, 2.18, 12.72], [-1.97, 1.04, 12.82], [-1.97, 5.29, 14.01], [-1.97, 1.72, 14.94], [-11.8, 2.79, 15.26], [-1.97, 0.07, 16.5], [-11.8, 1.14, 16.83], [-1.97, 4.17, 17.75], [-11.8, 1.82, 18.94], [-1.97, 0.68, 19.04], [-11.8, 5.3, 20.05], [-11.8, 3.0, 20.93], [-1.97, 5.5, 21.19], [-1.97, 3.21, 22.07], [-1.97, 1.22, 23.08], [-11.8, 0.09, 23.18], [-11.8, 4.34, 24.37], [-11.8, 0.76, 25.29], [-1.97, 1.84, 25.62], [-1.97, 5.71, 26.86], [-1.97, 0.19, 27.18], [-11.8, 3.21, 28.1], [-1.97, 0.86, 29.3], [-1.97, 6.33, 29.4], [-1.97, 4.35, 30.41], [-1.99, 2.08, 31.22], [-11.81, 4.45, 31.54], [-11.81, 2.18, 32.33], [-11.81, 0.08, 32.97], [-11.84, 5.7, 33.5], [-1.9, 3.28, 34.78], [-11.89, 6.58, 35.5], [-11.85, 1.02, 35.99], [-7.87, 1.03, 6.56], [-9.84, 1.95, 6.54], [-7.87, 5.16, 7.3], [-9.84, 2.95, 8.51], [-7.87, 1.73, 8.72], [-9.84, 6.31, 9.78], [-9.84, 4.03, 10.55], [-7.87, 6.43, 10.88], [-7.87, 4.16, 11.71], [-7.87, 2.18, 12.72], [-9.84, 1.04, 12.82], [-9.84, 5.29, 14.01], [-9.84, 1.72, 14.94], [-7.87, 2.79, 15.26], [-9.84, 0.07, 16.5], [-7.87, 1.14, 16.83], [-9.84, 4.17, 17.75], [-7.87, 1.82, 18.94], [-9.84, 0.68, 19.04], [-7.87, 5.3, 20.05], [-7.87, 3.0, 20.93], [-9.84, 5.5, 21.19], [-9.84, 3.21, 22.07], [-9.84, 1.22, 23.08], [-7.87, 0.09, 23.18], [-7.87, 4.34, 24.37], [-7.87, 0.76, 25.29], [-9.84, 1.84, 25.62], [-9.84, 5.71, 26.86], [-9.84, 0.19, 27.18], [-7.87, 3.21, 28.1], [-9.84, 0.86, 29.3], [-9.84, 6.33, 29.4], [-9.84, 4.35, 30.41], [-9.83, 2.1, 31.21], [-7.86, 4.47, 31.54], [-7.87, 2.21, 32.33], [-7.9, 0.18, 33.18], [-7.91, 5.68, 33.5], [-9.93, 3.36, 34.68], [-7.97, 6.38, 35.56], [-7.9, 0.99, 35.74], [-11.31, 1.07, 60.66], [-12.07, 5.88, 59.49], [-11.12, 4.38, 59.42], [-10.14, 2.87, 59.07], [-8.84, 0.93, 57.86], [-12.12, 2.3, 56.65], [-10.81, 0.39, 55.74], [-11.85, 5.5, 55.24], [-10.98, 4.05, 54.61], [-9.58, 2.05, 53.84], [-9.56, 5.59, 52.54], [-11.44, 1.38, 51.78], [-12.53, 6.53, 51.14], [-11.66, 5.08, 50.51], [-10.26, 3.07, 49.74], [-8.27, 0.02, 48.44], [-12.11, 2.41, 47.68], [-11.24, 0.96, 47.04], [-12.33, 6.1, 46.41], [-10.93, 4.1, 45.64], [-8.94, 1.04, 44.34], [-9.5, 5.64, 43.58], [-11.91, 1.99, 42.94], [-11.07, 0.57, 42.15], [-11.51, 5.1, 41.64], [-9.74, 2.31, 39.93], [-8.12, 1.52, 37.85], [-1.09, 2.53, 38.74], [-11.84, 1.16, 38.15], [-11.74, 5.15, 37.63], [-8.03, 3.27, 60.66], [-6.83, 1.49, 59.49], [-7.84, 6.58, 59.42], [-6.87, 5.07, 59.07], [-5.56, 3.13, 57.86], [-8.84, 4.5, 56.65], [-7.53, 2.59, 55.74], [-6.61, 1.1, 55.24], [-7.71, 6.25, 54.61], [-6.3, 4.25, 53.84], [-4.31, 1.19, 52.54], [-8.16, 3.58, 51.78], [-7.28, 2.13, 51.14], [-6.41, 0.68, 50.51], [-6.98, 5.27, 49.74], [-4.99, 2.21, 48.44], [-8.83, 4.61, 47.68], [-7.96, 3.16, 47.04], [-7.09, 1.71, 46.41], [-7.65, 6.3, 45.64], [-5.66, 3.24, 44.34], [-4.26, 1.24, 43.58], [-8.63, 4.19, 42.94], [-7.78, 2.72, 42.29], [-6.3, 0.75, 41.7], [-6.45, 4.3, 40.46], [-4.89, 2.52, 39.64], [-7.44, 0.13, 38.79], [-9.41, 5.03, 39.5], [-7.83, 4.33, 37.33], [-4.75, 5.47, 60.66], [-3.55, 3.69, 59.49], [-2.59, 2.18, 59.42], [-1.62, 0.67, 59.07], [-2.28, 5.33, 57.86], [-3.6, 0.1, 56.65], [-4.25, 4.79, 55.74], [-3.33, 3.3, 55.24], [-2.46, 1.85, 54.61], [-3.02, 6.45, 53.84], [-1.03, 3.39, 52.54], [-4.88, 5.78, 51.78], [-4.0, 4.33, 51.14], [-3.13, 2.88, 50.51], [-1.73, 0.87, 49.74], [-1.71, 4.41, 48.44], [-3.58, 0.21, 47.68], [-4.68, 5.36, 47.04], [-3.81, 3.91, 46.41], [-2.4, 1.9, 45.64], [-2.38, 5.44, 44.34], [-12.78, 3.44, 43.58], [-5.35, 6.39, 42.94], [-4.51, 4.94, 42.26], [-3.06, 2.88, 41.56], [-2.92, 6.29, 40.32], [-1.63, 4.16, 39.39], [-4.41, 1.01, 38.81], [-5.85, 6.1, 37.9], [-3.88, 4.34, 37.57]], "relaxed_positions_A": [[-3.93, 1.03, 6.56], [-5.9, 1.95, 6.54], [-3.93, 5.16, 7.3], [-5.9, 2.95, 8.51], [-3.93, 1.73, 8.72], [-5.91, 6.31, 9.78], [-5.9, 4.03, 10.55], [-3.94, 6.43, 10.88], [-3.93, 4.16, 11.71], [-3.93, 2.18, 12.72], [-5.9, 1.04, 12.82], [-5.9, 5.29, 14.01], [-5.9, 1.72, 14.94], [-3.93, 2.79, 15.26], [-5.9, 0.07, 16.5], [-3.93, 1.14, 16.83], [-5.9, 4.17, 17.75], [-3.93, 1.82, 18.94], [-5.9, 0.68, 19.04], [-3.93, 5.3, 20.05], [-3.93, 3.0, 20.93], [-5.9, 5.5, 21.19], [-5.9, 3.21, 22.07], [-5.9, 1.22, 23.08], [-3.93, 0.09, 23.18], [-3.93, 4.34, 24.37], [-3.93, 0.76, 25.29], [-5.9, 1.84, 25.62], [-5.9, 5.71, 26.86], [-5.9, 0.19, 27.18], [-3.93, 3.21, 28.1], [-5.9, 0.86, 29.3], [-5.9, 6.33, 29.4], [-5.9, 4.35, 30.41], [-5.89, 2.04, 31.27], [-3.94, 4.43, 31.57], [-3.93, 2.17, 32.41], [-3.91, 0.14, 33.41], [-3.87, 5.65, 33.56], [-5.82, 3.26, 34.73], [-3.78, 6.36, 35.66], [-3.89, 0.59, 35.92], [-11.8, 1.03, 6.56], [-1.97, 1.95, 6.54], [-11.8, 5.16, 7.3], [-1.97, 2.95, 8.51], [-11.8, 1.73, 8.72], [-1.97, 6.31, 9.78], [-1.97, 4.03, 10.55], [-11.8, 6.43, 10.88], [-11.8, 4.16, 11.71], [-11.8, 2.18, 12.72], [-1.97, 1.04, 12.82], [-1.97, 5.29, 14.01], [-1.97, 1.72, 14.94], [-11.8, 2.79, 15.26], [-1.97, 0.07, 16.5], [-11.8, 1.14, 16.83], [-1.97, 4.17, 17.75], [-11.8, 1.82, 18.94], [-1.97, 0.68, 19.04], [-11.8, 5.3, 20.05], [-11.8, 3.0, 20.93], [-1.97, 5.5, 21.19], [-1.97, 3.21, 22.07], [-1.97, 1.22, 23.08], [-11.8, 0.09, 23.18], [-11.8, 4.34, 24.37], [-11.8, 0.76, 25.29], [-1.97, 1.84, 25.62], [-1.97, 5.71, 26.86], [-1.97, 0.19, 27.18], [-11.8, 3.21, 28.1], [-1.97, 0.86, 29.3], [-1.97, 6.33, 29.4], [-1.97, 4.35, 30.41], [-1.98, 2.07, 31.25], [-11.81, 4.47, 31.55], [-11.8, 2.19, 32.36], [-11.8, 0.07, 33.0], [-11.84, 5.7, 33.54], [-1.96, 3.26, 34.81], [-11.89, 6.58, 35.59], [-11.84, 1.09, 36.05], [-7.87, 1.03, 6.56], [-9.84, 1.95, 6.54], [-7.87, 5.16, 7.3], [-9.84, 2.95, 8.51], [-7.87, 1.73, 8.72], [-9.84, 6.31, 9.78], [-9.84, 4.03, 10.55], [-7.87, 6.43, 10.88], [-7.87, 4.16, 11.71], [-7.87, 2.18, 12.72], [-9.84, 1.04, 12.82], [-9.84, 5.29, 14.01], [-9.84, 1.72, 14.94], [-7.87, 2.79, 15.26], [-9.84, 0.07, 16.5], [-7.87, 1.14, 16.83], [-9.84, 4.17, 17.75], [-7.87, 1.82, 18.94], [-9.84, 0.68, 19.04], [-7.87, 5.3, 20.05], [-7.87, 3.0, 20.93], [-9.84, 5.5, 21.19], [-9.84, 3.21, 22.07], [-9.84, 1.22, 23.08], [-7.87, 0.09, 23.18], [-7.87, 4.34, 24.37], [-7.87, 0.76, 25.29], [-9.84, 1.84, 25.62], [-9.84, 5.71, 26.86], [-9.84, 0.19, 27.18], [-7.87, 3.21, 28.1], [-9.84, 0.86, 29.3], [-9.84, 6.33, 29.4], [-9.84, 4.35, 30.41], [-9.83, 2.08, 31.24], [-7.86, 4.49, 31.56], [-7.87, 2.23, 32.37], [-7.9, 0.18, 33.24], [-7.91, 5.69, 33.55], [-9.9, 3.36, 34.69], [-7.97, 6.38, 35.64], [-7.9, 1.02, 35.8], [-11.34, 1.09, 60.72], [-12.11, 5.91, 59.55], [-11.15, 4.4, 59.48], [-10.17, 2.9, 59.13], [-8.87, 0.95, 57.93], [-12.15, 2.32, 56.71], [-10.84, 0.41, 55.8], [-11.89, 5.52, 55.3], [-11.01, 4.07, 54.67], [-9.61, 2.07, 53.91], [-9.59, 5.61, 52.6], [-11.47, 1.41, 51.84], [-12.56, 6.55, 51.2], [-11.69, 5.1, 50.57], [-10.29, 3.1, 49.81], [-8.3, 0.04, 48.5], [-12.14, 2.43, 47.74], [-11.27, 0.98, 47.11], [-12.36, 6.13, 46.47], [-10.96, 4.12, 45.71], [-8.97, 1.06, 44.4], [-9.54, 5.66, 43.64], [-11.94, 2.01, 43.01], [-11.11, 0.57, 42.26], [-11.53, 5.12, 41.66], [-9.76, 2.34, 39.94], [-8.11, 1.55, 37.96], [-1.13, 2.57, 38.81], [-11.85, 1.22, 38.27], [-11.74, 5.13, 37.64], [-8.06, 3.29, 60.72], [-6.86, 1.51, 59.55], [-7.87, 6.6, 59.48], [-6.9, 5.1, 59.13], [-5.59, 3.15, 57.93], [-8.87, 4.52, 56.71], [-7.56, 2.61, 55.8], [-6.64, 1.13, 55.3], [-7.74, 6.27, 54.67], [-6.33, 4.27, 53.91], [-4.34, 1.21, 52.6], [-8.19, 3.6, 51.84], [-7.31, 2.15, 51.2], [-6.44, 0.7, 50.57], [-7.01, 5.3, 49.81], [-5.02, 2.24, 48.5], [-8.86, 4.63, 47.74], [-7.99, 3.18, 47.11], [-7.12, 1.73, 46.47], [-7.68, 6.32, 45.71], [-5.69, 3.26, 44.4], [-4.29, 1.26, 43.64], [-8.66, 4.21, 43.01], [-7.79, 2.75, 42.39], [-6.34, 0.78, 41.74], [-6.49, 4.36, 40.51], [-4.96, 2.56, 39.76], [-7.44, 0.13, 38.85], [-9.44, 5.03, 39.55], [-7.81, 4.35, 37.34], [-4.78, 5.49, 60.72], [-3.58, 3.71, 59.55], [-2.62, 2.2, 59.48], [-1.65, 0.7, 59.13], [-2.31, 5.35, 57.93], [-3.63, 0.12, 56.71], [-4.28, 4.81, 55.8], [-3.36, 3.32, 55.3], [-2.49, 1.87, 54.67], [-3.05, 6.47, 53.91], [-1.06, 3.41, 52.6], [-4.91, 5.8, 51.84], [-4.03, 4.35, 51.2], [-3.16, 2.9, 50.57], [-1.76, 0.9, 49.81], [-1.74, 4.44, 48.5], [-3.62, 0.23, 47.74], [-4.71, 5.38, 47.11], [-3.84, 3.93, 46.47], [-2.44, 1.92, 45.71], [-2.41, 5.46, 44.4], [-12.81, 3.46, 43.64], [-5.38, 6.41, 43.01], [-4.54, 4.97, 42.35], [-3.07, 2.91, 41.62], [-2.97, 6.3, 40.35], [-1.66, 4.2, 39.46], [-4.47, 1.07, 38.89], [-5.85, 6.18, 38.0], [-3.89, 4.42, 37.57]], "largest_force_eV_per_A": 0.021}, "notes_on_the_results": {"warnings": ["The slab of Gd₃BiO₃ carries a field, by which its levels are put 0.40 eV higher at the interface than in its middle. The values are less sure for that.", "The slab of Ba₂ZnN₂ carries a field, by which its levels are put 0.25 eV lower at the interface than in its middle. The values are less sure for that.", "In the slab of Ba₂ZnN₂, the elements' potentials have shifted from the bulk's by amounts that differ by 0.33 eV, and their mean places its edges.", "In r²SCAN's narrower gaps the two crystals' bands overlap, so charge that passes between them may make the offsets too small.", "The joined cell has rearranged, moving an atom of Ba in Ba₂ZnN₂ by 2.7 Å, and another search could end elsewhere.", "Alone, the slab of Ba₂ZnN₂ has rearranged, moving an atom of Ba by 2.6 Å, much as in the joined cell. Its bare levels are that slab's, and the work is measured against it."]}, "run_times": ["structure search with the learned potential PET-MAD and D3 (216 atoms): 385 s on 16 vCPUs (AMD EPYC).", "r²SCAN+rVV10 potentials and edges of a bulk crystal in our DFT code (14 atoms): 13 s on 16 vCPUs (Intel Xeon).", "HSE06 band edges of a bulk crystal in our DFT code (14 atoms): 165 s on 16 vCPUs (Intel Xeon).", "r²SCAN+rVV10 potentials and edges of a bulk crystal in our DFT code (5 atoms): 5 s on 16 vCPUs (AMD EPYC).", "HSE06 band edges of a bulk crystal in our DFT code (5 atoms): 9 s on 16 vCPUs (Intel Xeon).", "r²SCAN+rVV10 relaxation of a slab in our DFT code, 2 runs (216 atoms): 6,329 to 6,439 s each on 60 vCPUs (AMD EPYC).", "r²SCAN+rVV10 single point of a slab in our DFT code (216 atoms): 1,182 s on 60 vCPUs (AMD EPYC).", "r²SCAN+rVV10 relaxation of a slab in our DFT code (126 atoms): 2,070 s on 16 vCPUs (AMD EPYC).", "r²SCAN+rVV10 single point of a slab in our DFT code (126 atoms): 581 s on 16 vCPUs (Intel Xeon).", "r²SCAN+rVV10 relaxation of a slab in our DFT code (90 atoms): 122 s on 16 vCPUs (AMD EPYC).", "r²SCAN+rVV10 single point of a slab in our DFT code (90 atoms): 55 s on 16 vCPUs (AMD EPYC)."]}